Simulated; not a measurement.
{"material": "P6₃mc AlN(11-20) on Pca2₁ Bi₂MoO₆(120)", "family": "junctions of semiconductors and insulators", "design": {"substrate": "Bi2MoO6", "film": "AlN", "fit": 1}, "method": "One abrupt interface between two stoichiometric slabs in vacuum, at 0 K, with the film strained to the substrate. Indices are on the axes of each space group's standard setting. Each crystal was relaxed beforehand in r²SCAN+rVV10 in VASP. The learned potential PET-MAD ranked its faces and endings, and with D3 chose the arrangement, and but for magnetic metals and some other magnets set the film's thinning and inner displacements and each slab's far face, which DFT holds as they are. r²SCAN+rVV10 in our DFT code (PAW, 480 eV, dipole correction) relaxed up to 6 Å on each side of the interface, and the same atoms of each slab alone, for up to three pairs of endings. The values are those of the pair with the highest work of separation less the cost of its two cuts, which is the potential's less what the bare slabs gain in DFT. Band edges are those of the unstrained bulk crystals in HSE06, plus any spin–orbit shift from r²SCAN in VASP, lined up by the atoms' potentials in each slab's middle, and followed to the interface along any field there.", "check_against_measurements": {"summary": "The valence offsets were compared with published measurements on 103 pairs, whatever face was measured, and the conduction offsets on 40, many of them derived from measured gaps. They were 0.91 and 0.93 eV off (root mean square). Half of the valence offsets were within 0.38 eV, but 19 missed by over 1 eV, and the worst by 3.9 eV. Sorted afterwards, those with a face that is said to be made neutral by a partly filled plane, or with a warning of a field, did no better than predicting no change, and those with a gap of over 6 eV were about 1.2 eV off. The work and the dipole are unchecked. About a fifth of the library was added after this comparison: most of its magnets, ordered alloys and semimetals, every crystal of over 24 atoms, and those with Pr, Nd or a noble gas.", "properties": {"valence offset": {"bar": "missed, with a mean error in a change of 0.92 eV, against a bar of 0.35 and 1.76 for predicting no change", "least_change_taken_as_resolved": "0.95 eV"}, "conduction offset": {"bar": "missed, with a mean error in a change of 0.70 eV, against a bar of 0.35 and 1.42 for predicting no change", "least_change_taken_as_resolved": "0.95 eV"}}}, "warnings": ["Only those faces of Bi₂MoO₆ that have small cells were tried, so it may have one of lower energy.", "Nothing tests how far the two crystals would react in time, or whether this interface could be grown. Other faces, endings or oxygen contents can give very different values."], "caution": "Some of these results are doubtful; see the notes after them.", "substrate": {"formula": "Bi2MoO6", "space_group": "Pca2_1", "lattice_lengths_A": [5.474, 16.184, 5.473], "face": "(120)", "cells_in_the_ending": 1, "outer_planes_before_relaxing": "O₂, Mo at 1.0 Å, Bi₂O at 1.7 Å, O₇ at 2.1 Å (the cut goes through a plane of O₉, and leaves it partly filled, with O₂)", "on_the_relaxed_bare_face": "each element's outermost atom lies at a depth of 0.0 Å for O, 1.5 Å for Mo and 2.3 Å for Bi", "hse06_gap_eV": 3.05, "r2scan_rvv10_gap_without_spin_orbit_coupling_eV": 2.25, "spin_orbit_coupling_included": true, "bare_ionisation_energy_eV": 7.66, "bare_electron_affinity_eV": 4.61}, "film": {"formula": "AlN", "space_group": "P6_3mc", "lattice_lengths_A": [3.102, 3.102, 4.972], "face": "(11-20)", "cells_in_the_ending": 1, "outer_planes_before_relaxing": "Al₂N₂, Al₂N₂ at 1.6 Å", "on_the_relaxed_bare_face": "each element's outermost atom lies at a depth of 0.0 Å for N and 0.2 Å for Al", "note": "The lattice lengths are the unstrained crystal's, and the bare levels the strained film's.", "hse06_gap_eV": 5.64, "r2scan_rvv10_gap_without_spin_orbit_coupling_eV": 4.88, "spin_orbit_coupling_included": false, "bare_ionisation_energy_eV": 6.85, "bare_electron_affinity_eV": 1.21}, "fit": "4 cells of AlN(11-20) on 1 of Bi₂MoO₆(120), with [1-100] along [001], in 106.9 Å² and 336 atoms; the film is strained by +1.9% and −1.8% in the plane and +0.0% along its normal", "values": {"valence_offset_eV": 0.9, "conduction_offset_eV": 3.5, "work_of_separation_J_per_m2": 1.72, "shortest_distance_across_A": 1.75, "interface_dipole_eV": 0.09, "alignment": "staggered (type II), with the lower conduction edge in Bi₂MoO₆ and the higher valence edge in AlN"}, "standard_errors": {}, "definitions": {"valence_offset_eV": "The film's valence edge less the substrate's.", "conduction_offset_eV": "The film's conduction edge less the substrate's.", "work_of_separation_J_per_m2": "The energy to part the interface into two relaxed slabs, with the film still strained.", "shortest_distance_across_A": "The shortest distance between an atom of the substrate and one of the film.", "interface_dipole_eV": "How far joining raises the film's levels against the substrate's, from where a common vacuum level puts them."}, "search": ["the learned potential PET-MAD, with D3's dispersion, relaxed 32 placings of 2 pairs of endings, and has a work of separation of 1.82 J/m² for this one", "Bi₂MoO₆ ends, before relaxing and in one cell of its face, in O₂, Mo at 1.0 Å, Bi₂O at 1.7 Å, O₇ at 2.1 Å (the cut goes through a plane of O₉, and leaves it partly filled, with O₂)", "AlN ends, before relaxing and in one cell of its face, in Al₂N₂, Al₂N₂ at 1.6 Å"], "other_endings": ["in the same DFT with Bi₂MoO₆ ending in O₂, Bi at 0.4 Å, Mo at 1.0 Å, BiO at 1.7 Å (the cut goes through a plane of O₉, and leaves it partly filled, with O₂), which ranks 0.37 J/m² behind: valence offset +0.93 eV, conduction offset +3.53 eV, dipole +0.53 eV and work of separation 1.34 J/m², with a bare ionisation energy of 7.25 eV for Bi₂MoO₆ and Al–O nearest across (its joined cell's furthest atom, of O, moved 2.07 Å; less sure, for a rearranged joined cell)"], "bonding": "shortest distance across 1.75 Å (Al–O, the film's atom first); contacts within 1.17 times their covalent radii and 0.7 Å of both atoms' shortest: Al–O 7.5 per nm² at 1.75–1.91 Å, N–Mo 1.9 per nm² at 2.04–2.26 Å, N–Bi 2.8 per nm² at 2.17–2.32 Å", "structure": {"cell_A": [[5.473, 0.0, 0.0], [0.0, 19.539, 0.0], [0.0, 0.0, 51.2]], "symbols": "O O Mo Bi Bi O O O O O O O O Bi Bi O O Mo Mo O Bi O Bi O O O O O O O O O O Bi Bi Mo Mo Bi Bi O O O O O O O O O O Bi Bi O O Mo Mo O Bi O Bi O O O O O O O O O O Bi Bi Mo Mo Bi Bi O O O O O O O O O O Bi Bi O O Mo Mo O Bi O Bi O O O O O O O O O O Bi Bi Mo Mo Bi Bi O O O O O O O O O O Bi Bi O O Mo Mo O Bi O Bi O O O O O O O O Bi Bi Mo O O Al Al N N Al Al N N Al Al N N Al Al N N Al Al N N Al Al N N Al Al N N Al Al N N Al Al N N Al Al N N Al Al N N Al Al N N Al Al N N Al Al N N Al Al N N Al Al N N Al Al N N Al Al N N Al Al N N Al Al N N Al Al N N Al Al N N Al Al N N Al Al N N Al Al N N Al Al N N Al Al N N Al Al N N Al Al N N Al Al N N Al Al N N Al Al N N Al Al N N Al Al N N Al Al N N Al Al N N Al Al N N Al Al N N Al Al N N Al Al N N Al Al N N Al Al N N Al Al N N Al Al N N Al Al N N Al Al N N Al Al N N Al Al N N", "substrate_atoms": 144, "positions_from_the_learned_potential_A": [[3.65, 7.04, 7.34], [0.16, 5.18, 6.8], [5.08, 6.28, 7.98], [2.81, 11.96, 8.97], [0.2, 2.27, 8.79], [0.63, 7.69, 8.5], [0.79, 13.96, 8.66], [3.6, 3.03, 9.06], [1.78, 5.24, 8.97], [1.47, 10.36, 9.14], [4.47, 0.55, 9.28], [1.57, 0.43, 9.16], [4.08, 10.3, 9.22], [2.61, 8.44, 9.26], [0.21, 18.34, 9.52], [4.46, 5.44, 9.53], [4.04, 15.3, 9.57], [2.77, 4.37, 10.05], [5.34, 14.27, 10.09], [1.31, 3.13, 10.59], [2.8, 0.66, 10.9], [1.83, 12.81, 10.85], [5.44, 10.23, 10.92], [1.53, 8.38, 11.24], [4.36, 18.23, 11.27], [1.62, 18.22, 11.23], [4.28, 8.36, 11.31], [4.47, 12.76, 10.67], [0.66, 15.28, 11.38], [4.13, 3.13, 11.54], [2.78, 5.42, 11.53], [0.52, 1.04, 11.84], [3.26, 10.81, 11.9], [2.86, 16.43, 11.84], [0.1, 6.64, 11.8], [2.79, 12.48, 12.36], [0.07, 2.75, 12.49], [2.8, 8.71, 13.05], [0.03, 18.65, 13.1], [0.58, 4.41, 13.04], [3.45, 14.11, 12.87], [0.51, 9.78, 13.44], [1.47, 12.21, 13.48], [3.34, 19.48, 13.49], [2.03, 2.37, 13.55], [1.55, 6.95, 13.57], [4.35, 16.72, 13.58], [1.61, 16.67, 13.65], [4.28, 6.89, 13.65], [2.75, 5.15, 13.93], [0.08, 14.91, 13.95], [4.77, 2.1, 13.95], [4.2, 11.83, 14.04], [2.84, 1.27, 14.69], [0.1, 11.0, 14.78], [1.47, 0.44, 15.43], [2.81, 16.9, 15.52], [2.03, 10.17, 15.52], [0.02, 7.12, 15.54], [1.55, 5.38, 15.81], [4.35, 15.14, 15.82], [1.61, 15.09, 15.88], [4.28, 5.32, 15.9], [4.77, 9.9, 15.92], [0.6, 12.32, 15.98], [4.2, 0.06, 15.99], [3.25, 2.49, 16.02], [0.6, 17.61, 16.25], [3.25, 7.83, 16.33], [2.81, 13.27, 16.37], [0.02, 3.49, 16.38], [2.84, 9.52, 16.97], [0.1, 19.22, 17.03], [2.75, 5.72, 17.62], [0.08, 15.47, 17.63], [0.51, 1.38, 17.67], [3.34, 11.13, 17.75], [0.51, 6.71, 17.98], [1.47, 9.14, 18.02], [3.34, 16.42, 18.02], [2.03, 18.84, 18.09], [1.55, 3.88, 18.1], [4.35, 13.65, 18.12], [1.61, 13.6, 18.18], [4.28, 3.82, 18.19], [2.75, 2.08, 18.46], [0.08, 11.84, 18.48], [4.77, 18.57, 18.48], [4.2, 8.77, 18.57], [2.84, 17.74, 19.22], [0.1, 7.93, 19.31], [1.47, 16.91, 19.96], [2.81, 13.83, 20.05], [2.03, 7.1, 20.06], [0.02, 4.05, 20.07], [1.55, 2.31, 20.35], [4.35, 12.07, 20.35], [1.6, 12.11, 20.6], [4.35, 2.2, 20.38], [4.74, 6.79, 20.41], [0.62, 9.23, 20.51], [4.33, 16.58, 20.27], [3.23, 18.97, 20.6], [0.82, 14.62, 21.27], [3.29, 4.74, 21.0], [2.74, 10.12, 21.1], [0.21, 0.47, 20.83], [2.9, 6.52, 21.49], [5.26, 16.05, 21.67], [2.97, 2.59, 22.13], [0.1, 12.31, 22.22], [0.37, 17.45, 22.63], [3.33, 8.13, 22.2], [0.19, 3.65, 22.43], [1.6, 6.13, 22.66], [2.23, 13.27, 23.94], [0.15, 14.83, 24.55], [1.69, 0.74, 22.55], [4.11, 10.68, 22.94], [1.36, 10.57, 22.82], [4.5, 0.63, 22.61], [3.04, 18.72, 22.71], [0.11, 8.8, 23.62], [3.97, 15.37, 22.6], [4.47, 5.95, 23.16], [1.41, 13.91, 25.34], [0.26, 4.84, 23.77], [0.86, 12.27, 25.85], [2.85, 10.81, 24.81], [2.12, 4.05, 24.16], [0.49, 19.41, 25.27], [0.7, 17.28, 25.76], [4.3, 9.32, 25.42], [1.82, 8.96, 24.87], [3.78, 18.96, 25.56], [4.89, 3.99, 24.99], [0.77, 6.5, 25.49], [2.96, 14.7, 26.11], [3.61, 1.89, 24.59], [2.92, 6.88, 25.3], [3.99, 16.62, 25.28], [2.81, 3.04, 25.59], [2.93, 4.86, 26.34], [1.25, 2.2, 26.03], [2.93, 11.53, 44.23], [1.44, 9.09, 44.23], [3.09, 9.77, 44.4], [1.28, 7.33, 44.4], [0.35, 11.63, 42.92], [4.03, 9.18, 42.92], [0.36, 9.74, 42.88], [4.02, 7.3, 42.88], [3.09, 11.62, 41.31], [1.28, 9.18, 41.31], [3.1, 9.73, 41.33], [1.28, 7.28, 41.33], [0.36, 11.62, 39.77], [4.02, 9.18, 39.77], [0.36, 9.73, 39.77], [4.02, 7.29, 39.78], [3.1, 11.62, 38.23], [1.28, 9.18, 38.23], [3.09, 9.73, 38.23], [1.29, 7.29, 38.23], [0.36, 11.62, 36.68], [4.02, 9.18, 36.68], [0.36, 9.73, 36.68], [4.02, 7.29, 36.68], [3.1, 11.62, 35.13], [1.28, 9.18, 35.13], [3.09, 9.73, 35.12], [1.29, 7.29, 35.13], [0.36, 11.62, 33.57], [4.02, 9.18, 33.57], [0.36, 9.73, 33.57], [4.02, 7.29, 33.57], [3.11, 11.6, 32.0], [1.3, 9.17, 32.02], [3.12, 9.72, 32.01], [1.29, 7.28, 32.02], [0.38, 11.58, 30.45], [4.06, 9.2, 30.42], [0.41, 9.7, 30.48], [4.02, 7.31, 30.46], [3.08, 11.56, 28.85], [1.34, 9.13, 28.87], [3.16, 9.66, 28.83], [1.24, 7.23, 28.81], [0.25, 11.6, 27.43], [4.29, 9.09, 27.29], [0.43, 9.82, 27.49], [3.99, 7.23, 27.34], [2.93, 16.41, 44.23], [1.44, 13.97, 44.23], [3.09, 14.65, 44.4], [1.28, 12.21, 44.4], [0.35, 16.51, 42.92], [4.03, 14.07, 42.92], [0.36, 14.62, 42.88], [4.02, 12.18, 42.88], [3.09, 16.5, 41.31], [1.28, 14.06, 41.31], [3.1, 14.61, 41.33], [1.28, 12.17, 41.33], [0.36, 16.5, 39.77], [4.02, 14.06, 39.77], [0.36, 14.61, 39.77], [4.02, 12.17, 39.78], [3.1, 16.5, 38.23], [1.28, 14.06, 38.23], [3.09, 14.61, 38.23], [1.29, 12.17, 38.23], [0.36, 16.5, 36.68], [4.02, 14.06, 36.68], [0.36, 14.61, 36.68], [4.02, 12.17, 36.68], [3.1, 16.5, 35.13], [1.28, 14.06, 35.13], [3.09, 14.61, 35.12], [1.29, 12.17, 35.13], [0.36, 16.5, 33.57], [4.02, 14.06, 33.57], [0.36, 14.61, 33.57], [4.02, 12.17, 33.57], [3.1, 16.49, 32.02], [1.28, 14.05, 32.01], [3.1, 14.61, 32.02], [1.29, 12.16, 32.02], [0.35, 16.51, 30.48], [4.01, 14.02, 30.47], [0.35, 14.62, 30.46], [4.03, 12.13, 30.46], [3.09, 16.48, 28.95], [1.28, 14.05, 28.9], [3.08, 14.62, 28.95], [1.29, 12.19, 28.92], [0.4, 16.5, 27.49], [4.02, 14.0, 27.45], [0.36, 14.66, 27.34], [3.98, 12.19, 27.38], [2.93, 1.76, 44.23], [1.44, 18.86, 44.23], [3.09, 19.54, 44.4], [1.28, 17.1, 44.4], [0.35, 1.86, 42.92], [4.03, 18.95, 42.92], [0.36, 19.51, 42.88], [4.02, 17.07, 42.88], [3.09, 1.85, 41.31], [1.28, 18.95, 41.31], [3.1, 19.5, 41.33], [1.28, 17.05, 41.33], [0.36, 1.85, 39.77], [4.02, 18.95, 39.77], [0.36, 19.5, 39.77], [4.02, 17.06, 39.78], [3.1, 1.85, 38.23], [1.28, 18.95, 38.23], [3.09, 19.5, 38.23], [1.29, 17.06, 38.23], [0.36, 1.85, 36.68], [4.02, 18.95, 36.68], [0.36, 19.5, 36.68], [4.02, 17.06, 36.68], [3.1, 1.85, 35.13], [1.28, 18.95, 35.13], [3.09, 19.5, 35.12], [1.29, 17.06, 35.13], [0.36, 1.85, 33.57], [4.02, 18.95, 33.57], [0.36, 19.5, 33.57], [4.02, 17.06, 33.57], [3.08, 1.85, 32.03], [1.27, 18.94, 32.02], [3.08, 19.5, 32.02], [1.28, 17.06, 32.02], [0.33, 1.84, 30.53], [3.98, 18.96, 30.45], [0.32, 19.5, 30.47], [4.01, 17.08, 30.47], [3.01, 1.88, 28.93], [1.23, 19.02, 28.88], [3.04, 0.0, 28.86], [1.31, 17.13, 28.95], [0.21, 2.18, 27.5], [4.0, 18.93, 27.39], [0.22, 0.2, 27.43], [4.07, 17.06, 27.48], [2.93, 6.64, 44.23], [1.44, 4.2, 44.23], [3.09, 4.88, 44.4], [1.28, 2.44, 44.4], [0.35, 6.74, 42.92], [4.03, 4.3, 42.92], [0.36, 4.85, 42.88], [4.02, 2.41, 42.88], [3.09, 6.73, 41.31], [1.28, 4.29, 41.31], [3.1, 4.84, 41.33], [1.28, 2.4, 41.33], [0.36, 6.73, 39.77], [4.02, 4.29, 39.77], [0.36, 4.84, 39.77], [4.02, 2.4, 39.78], [3.1, 6.73, 38.23], [1.28, 4.29, 38.23], [3.09, 4.84, 38.23], [1.29, 2.4, 38.23], [0.36, 6.73, 36.68], [4.02, 4.29, 36.68], [0.36, 4.84, 36.68], [4.02, 2.4, 36.68], [3.1, 6.73, 35.13], [1.28, 4.29, 35.13], [3.09, 4.84, 35.12], [1.29, 2.4, 35.13], [0.36, 6.73, 33.57], [4.02, 4.29, 33.57], [0.36, 4.84, 33.57], [4.02, 2.4, 33.57], [3.1, 6.75, 32.01], [1.29, 4.3, 32.07], [3.08, 4.85, 32.08], [1.28, 2.4, 32.04], [0.35, 6.75, 30.45], [4.01, 4.31, 30.57], [0.32, 4.86, 30.6], [3.99, 2.4, 30.47], [3.06, 6.78, 28.92], [1.25, 4.32, 29.07], [3.01, 4.9, 29.13], [1.25, 2.42, 29.03], [0.29, 6.46, 27.26], [3.98, 4.42, 27.68], [0.25, 4.67, 27.63], [3.82, 2.55, 27.35]], "relaxed_positions_A": [[3.65, 7.04, 7.34], [0.16, 5.18, 6.8], [5.08, 6.28, 7.98], [2.81, 11.96, 8.97], [0.2, 2.27, 8.79], [0.63, 7.69, 8.5], [0.79, 13.96, 8.66], [3.6, 3.03, 9.06], [1.78, 5.24, 8.97], [1.47, 10.36, 9.14], [4.47, 0.55, 9.28], [1.57, 0.43, 9.16], [4.08, 10.3, 9.22], [2.61, 8.44, 9.26], [0.21, 18.34, 9.52], [4.46, 5.44, 9.53], [4.04, 15.3, 9.57], [2.77, 4.37, 10.05], [5.34, 14.27, 10.09], [1.31, 3.13, 10.59], [2.8, 0.66, 10.9], [1.83, 12.81, 10.85], [5.44, 10.23, 10.92], [1.53, 8.38, 11.24], [4.36, 18.23, 11.27], [1.62, 18.22, 11.23], [4.28, 8.36, 11.31], [4.47, 12.76, 10.67], [0.66, 15.28, 11.38], [4.13, 3.13, 11.54], [2.78, 5.42, 11.53], [0.52, 1.04, 11.84], [3.26, 10.81, 11.9], [2.86, 16.43, 11.84], [0.1, 6.64, 11.8], [2.79, 12.48, 12.36], [0.07, 2.75, 12.49], [2.8, 8.71, 13.05], [0.03, 18.65, 13.1], [0.58, 4.41, 13.04], [3.45, 14.11, 12.87], [0.51, 9.78, 13.44], [1.47, 12.21, 13.48], [3.34, 19.48, 13.49], [2.03, 2.37, 13.55], [1.55, 6.95, 13.57], [4.35, 16.72, 13.58], [1.61, 16.67, 13.65], [4.28, 6.89, 13.65], [2.75, 5.15, 13.93], [0.08, 14.91, 13.95], [4.77, 2.1, 13.95], [4.2, 11.83, 14.04], [2.84, 1.27, 14.69], [0.1, 11.0, 14.78], [1.47, 0.44, 15.43], [2.81, 16.9, 15.52], [2.03, 10.17, 15.52], [0.02, 7.12, 15.54], [1.55, 5.38, 15.81], [4.35, 15.14, 15.82], [1.61, 15.09, 15.88], [4.28, 5.32, 15.9], [4.77, 9.9, 15.92], [0.6, 12.32, 15.98], [4.2, 0.06, 15.99], [3.25, 2.49, 16.02], [0.6, 17.61, 16.25], [3.25, 7.83, 16.33], [2.81, 13.27, 16.37], [0.02, 3.49, 16.38], [2.84, 9.52, 16.97], [0.1, 19.22, 17.03], [2.75, 5.72, 17.62], [0.08, 15.47, 17.63], [0.51, 1.38, 17.67], [3.34, 11.13, 17.75], [0.51, 6.71, 17.98], [1.47, 9.14, 18.02], [3.34, 16.42, 18.02], [2.03, 18.84, 18.09], [1.55, 3.88, 18.1], [4.35, 13.65, 18.12], [1.61, 13.6, 18.18], [4.28, 3.82, 18.19], [2.75, 2.08, 18.46], [0.08, 11.84, 18.48], [4.77, 18.57, 18.48], [4.2, 8.77, 18.57], [2.84, 17.74, 19.22], [0.1, 7.93, 19.31], [1.47, 16.91, 19.96], [2.81, 13.83, 20.05], [2.03, 7.1, 20.06], [0.02, 4.05, 20.07], [1.55, 2.31, 20.35], [4.35, 12.07, 20.35], [1.6, 12.11, 20.56], [4.35, 2.2, 20.35], [4.75, 6.83, 20.43], [0.63, 9.25, 20.49], [4.33, 16.56, 20.22], [3.24, 18.93, 20.62], [0.86, 14.64, 21.28], [3.32, 4.77, 20.96], [2.72, 10.1, 21.1], [0.26, 0.51, 20.83], [2.87, 6.5, 21.5], [5.28, 16.06, 21.64], [3.05, 2.59, 22.19], [0.11, 12.33, 22.22], [0.37, 17.47, 22.58], [3.25, 8.14, 22.23], [0.04, 3.65, 22.45], [1.55, 6.1, 22.61], [2.1, 13.4, 23.95], [-0.11, 14.71, 24.68], [1.72, 0.75, 22.54], [4.15, 10.66, 22.97], [1.37, 10.59, 22.77], [4.51, 0.69, 22.57], [3.08, 18.75, 22.76], [0.02, 8.81, 23.59], [3.98, 15.37, 22.55], [4.42, 5.98, 23.18], [1.26, 13.9, 25.42], [0.2, 4.83, 23.79], [0.87, 12.21, 25.91], [2.81, 10.77, 24.82], [2.0, 4.03, 24.17], [0.52, 19.29, 25.34], [0.74, 17.13, 25.81], [4.2, 9.21, 25.42], [1.73, 8.93, 24.83], [3.81, 18.92, 25.55], [4.8, 3.97, 24.99], [0.73, 6.42, 25.48], [2.87, 14.66, 26.16], [3.52, 1.88, 24.52], [2.88, 6.89, 25.3], [3.91, 16.48, 25.3], [2.77, 3.0, 25.6], [2.87, 4.79, 26.33], [1.19, 2.18, 25.99], [2.89, 11.47, 44.25], [1.4, 9.03, 44.25], [3.05, 9.71, 44.42], [1.24, 7.27, 44.42], [0.31, 11.57, 42.94], [3.99, 9.13, 42.94], [0.31, 9.68, 42.9], [3.98, 7.24, 42.9], [3.05, 11.56, 41.33], [1.24, 9.12, 41.33], [3.06, 9.67, 41.35], [1.23, 7.23, 41.35], [0.32, 11.56, 39.79], [3.98, 9.12, 39.79], [0.31, 9.67, 39.79], [3.98, 7.23, 39.8], [3.06, 11.56, 38.25], [1.24, 9.12, 38.25], [3.05, 9.67, 38.25], [1.24, 7.23, 38.25], [0.32, 11.56, 36.7], [3.98, 9.12, 36.7], [0.32, 9.67, 36.7], [3.98, 7.23, 36.7], [3.06, 11.56, 35.15], [1.24, 9.12, 35.14], [3.05, 9.67, 35.14], [1.24, 7.23, 35.15], [0.32, 11.56, 33.59], [3.98, 9.12, 33.59], [0.32, 9.67, 33.59], [3.98, 7.23, 33.59], [3.06, 11.55, 32.03], [1.25, 9.12, 32.04], [3.07, 9.66, 32.02], [1.24, 7.23, 32.03], [0.34, 11.52, 30.47], [4.01, 9.13, 30.45], [0.37, 9.63, 30.48], [3.96, 7.24, 30.48], [3.05, 11.49, 28.85], [1.29, 9.07, 28.86], [3.12, 9.59, 28.83], [1.18, 7.15, 28.81], [0.21, 11.49, 27.47], [4.26, 9.02, 27.31], [0.41, 9.72, 27.47], [3.95, 7.15, 27.34], [2.89, 16.36, 44.25], [1.4, 13.92, 44.25], [3.05, 14.6, 44.42], [1.24, 12.15, 44.42], [0.31, 16.46, 42.94], [3.99, 14.01, 42.94], [0.31, 14.57, 42.9], [3.98, 12.12, 42.9], [3.05, 16.45, 41.33], [1.24, 14.01, 41.33], [3.06, 14.55, 41.35], [1.23, 12.11, 41.35], [0.32, 16.45, 39.79], [3.98, 14.0, 39.79], [0.31, 14.56, 39.79], [3.98, 12.12, 39.8], [3.06, 16.45, 38.25], [1.24, 14.0, 38.25], [3.05, 14.56, 38.25], [1.24, 12.11, 38.25], [0.32, 16.45, 36.7], [3.98, 14.0, 36.7], [0.32, 14.56, 36.7], [3.98, 12.11, 36.7], [3.06, 16.45, 35.15], [1.24, 14.0, 35.14], [3.05, 14.56, 35.14], [1.24, 12.11, 35.15], [0.32, 16.45, 33.59], [3.98, 14.0, 33.59], [0.32, 14.56, 33.59], [3.98, 12.11, 33.59], [3.06, 16.44, 32.03], [1.24, 14.0, 32.03], [3.06, 14.56, 32.04], [1.24, 12.11, 32.03], [0.32, 16.46, 30.48], [3.98, 13.96, 30.49], [0.31, 14.57, 30.47], [3.98, 12.07, 30.46], [3.05, 16.42, 28.95], [1.24, 13.97, 28.93], [3.05, 14.56, 28.97], [1.25, 12.12, 28.93], [0.38, 16.43, 27.45], [3.98, 13.91, 27.45], [0.32, 14.56, 27.36], [3.94, 12.1, 27.37], [2.89, 1.7, 44.25], [1.4, 18.8, 44.25], [3.05, 19.48, 44.42], [1.24, 17.04, 44.42], [0.31, 1.8, 42.94], [3.99, 18.9, 42.94], [0.31, 19.45, 42.9], [3.98, 17.01, 42.9], [3.05, 1.79, 41.33], [1.24, 18.89, 41.33], [3.06, 19.44, 41.35], [1.23, 17.0, 41.35], [0.32, 1.79, 39.79], [3.98, 18.89, 39.79], [0.31, 19.44, 39.79], [3.98, 17.0, 39.8], [3.06, 1.79, 38.25], [1.24, 18.89, 38.25], [3.05, 19.44, 38.25], [1.24, 17.0, 38.25], [0.32, 1.79, 36.7], [3.98, 18.89, 36.7], [0.32, 19.44, 36.7], [3.98, 17.0, 36.7], [3.06, 1.79, 35.15], [1.24, 18.89, 35.14], [3.05, 19.44, 35.14], [1.24, 17.0, 35.15], [0.32, 1.79, 33.59], [3.98, 18.89, 33.59], [0.32, 19.44, 33.59], [3.98, 17.0, 33.59], [3.04, 1.8, 32.05], [1.23, 18.89, 32.04], [3.04, 19.45, 32.03], [1.25, 17.0, 32.03], [0.29, 1.8, 30.53], [3.96, 18.91, 30.47], [0.3, 19.45, 30.48], [3.98, 17.02, 30.47], [2.98, 1.83, 28.94], [1.21, 18.97, 28.9], [3.02, -0.05, 28.86], [1.27, 17.07, 28.92], [0.18, 2.22, 27.48], [3.98, 18.89, 27.39], [0.2, 0.16, 27.44], [4.04, 17.0, 27.45], [2.89, 6.59, 44.25], [1.4, 4.15, 44.25], [3.05, 4.83, 44.42], [1.24, 2.39, 44.42], [0.31, 6.69, 42.94], [3.99, 4.24, 42.94], [0.31, 4.8, 42.9], [3.98, 2.36, 42.9], [3.05, 6.68, 41.33], [1.24, 4.24, 41.33], [3.06, 4.79, 41.35], [1.23, 2.34, 41.35], [0.32, 6.68, 39.79], [3.98, 4.24, 39.79], [0.31, 4.79, 39.79], [3.98, 2.35, 39.8], [3.06, 6.68, 38.25], [1.24, 4.24, 38.25], [3.05, 4.79, 38.25], [1.24, 2.35, 38.25], [0.32, 6.68, 36.7], [3.98, 4.24, 36.7], [0.32, 4.79, 36.7], [3.98, 2.35, 36.7], [3.06, 6.68, 35.15], [1.24, 4.24, 35.14], [3.05, 4.79, 35.14], [1.24, 2.35, 35.15], [0.32, 6.68, 33.59], [3.98, 4.24, 33.59], [0.32, 4.79, 33.59], [3.98, 2.35, 33.59], [3.05, 6.69, 32.04], [1.24, 4.25, 32.08], [3.03, 4.8, 32.1], [1.24, 2.35, 32.06], [0.3, 6.7, 30.46], [3.97, 4.26, 30.59], [0.28, 4.81, 30.61], [3.96, 2.35, 30.48], [3.01, 6.72, 28.94], [1.2, 4.27, 29.09], [2.97, 4.84, 29.15], [1.21, 2.38, 29.03], [0.26, 6.37, 27.25], [3.9, 4.38, 27.68], [0.19, 4.56, 27.62], [3.75, 2.49, 27.31]], "largest_force_eV_per_A": 0.068}, "notes_on_the_results": {"warnings": ["Bi₂MoO₆'s bare levels, and so the dipole, are those of its partly filled plane, and may be far from a real surface's. So may the line-up, where the crystals hardly bond.", "The joined cell has rearranged, moving an atom of O in Bi₂MoO₆ by 3.2 Å, and another search could end elsewhere.", "Alone, the slab of Bi₂MoO₆ has rearranged, moving an atom of O by 1.5 Å. Its bare levels are that slab's, and the work is measured against it.", "In the joined cell, through much of the slab of Bi₂MoO₆, some distances between neighbours have changed by about 0.4 Å beyond any strain, so it may no longer have the structure that is named."]}, "run_times": ["structure search with the learned potential PET-MAD and D3 (336 atoms): 1,481 s on 16 vCPUs (AMD EPYC).", "r²SCAN+rVV10 potentials and edges of a bulk crystal in our DFT code, 2 runs (4 to 36 atoms): 4 to 11 s each on 16 vCPUs (AMD EPYC).", "HSE06 band edges of a bulk crystal in our DFT code (36 atoms): 47 s on 60 vCPUs (AMD EPYC).", "HSE06 band edges of a bulk crystal in our DFT code (4 atoms): 8 s on 16 vCPUs (Intel Xeon).", "r²SCAN+rVV10 relaxation of a slab in our DFT code, 2 runs (336 atoms): 1,105 to 1,142 s each on 60 vCPUs (Intel Xeon).", "r²SCAN+rVV10 single point of a slab in our DFT code, 2 runs (336 atoms): 218 to 310 s each on 60 vCPUs (Intel Xeon).", "r²SCAN+rVV10 relaxation of a slab in our DFT code, 3 runs (144 to 192 atoms): 166 to 541 s each on 16 vCPUs (Intel Xeon).", "r²SCAN+rVV10 single point of a slab in our DFT code, 3 runs (144 to 192 atoms): 141 to 174 s each on 16 vCPUs (Intel Xeon)."]}